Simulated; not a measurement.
{"series": "Adsorption of water and the alcohols, ROH, on AlN(10-10), with one OH on each top Al and one H on each top N", "what_changes": "the group R", "about": "These values are gathered from the members' own records, and the series may have further members that aren't given here. A pair of members is compared in the methods that have both. The methods disagree on it if two put it in opposite orders, each by more than any stated margin, and it's otherwise too close to tell if one is within that margin. Signs are counted likewise. A percentage is null where the mean size is within the margin. Agreement between methods doesn't show that they're right.", "quantities": [{"quantity": "adsorption energy, in eV", "methods_and_checks": ["Plane-wave PAW DFT, with one adsorbate in a periodic slab's cell. A learned potential proposed the poses, r²SCAN+rVV10 relaxed the best, and the other functionals took its lowest structure, which they relaxed again on metals and left as it was elsewhere, so another form may be lower in them. Each value is for the lowest structure found in which the adsorbate stays whole, counted from the clean slab and the free adsorbate, and is negative for binding. A member that reacted in every start, or in effect in its lowest structure, is missing. Reactions weren't searched for and no barrier was calculated, so a member with no remark on a lower product may be only metastable too. Members can also differ in their cell, as each one's coverage shows, and unlike surfaces in their slab's thickness and in how fully they're ended."], "members": [{"member": "H2O", "note": "1.1 per nm²; hydrogen-bonded; counted from a metastable form of the clean slab; its class is unchecked against measurements", "r²SCAN+rVV10": -0.6, "rev-vdW-DF2": -0.54, "RPBE-D3": -0.47, "HSE06-D3": -0.56, "ωB97M-V": -0.55}, {"member": "MeOH", "note": "1.1 per nm²; hydrogen-bonded; counted from a metastable form of the clean slab; its class is unchecked against measurements", "r²SCAN+rVV10": -0.69, "rev-vdW-DF2": -0.63, "RPBE-D3": -0.56, "HSE06-D3": -0.67, "ωB97M-V": -0.64}, {"member": "EtOH", "note": "1.1 per nm²; hydrogen-bonded; counted from a metastable form of the clean slab; its class is unchecked against measurements", "r²SCAN+rVV10": -0.74, "rev-vdW-DF2": -0.65, "RPBE-D3": -0.6, "HSE06-D3": -0.71, "ωB97M-V": -0.69}], "agreement": {"margin": 0.05, "all methods": {"on_each_member's_sign": {"agree": 3, "disagree": 0}, "on_each_pair's_order": {"agree": 2, "disagree": 0, "too_close_to_tell": 1}}, "rev-vdW-DF2 against r²SCAN+rVV10": {"on_each_member's_sign": {"agree": 3, "disagree": 0}, "on_each_pair's_order": {"agree": 2, "disagree": 0, "too_close_to_tell": 1}, "mean_difference": 0.07, "mean_absolute_difference_as_percent_of_the_mean_size": 10.3, "mean_absolute_difference_in_changes_between_members_as_percent_of_their_mean_size": 21.4}, "RPBE-D3 against r²SCAN+rVV10": {"on_each_member's_sign": {"agree": 3, "disagree": 0}, "on_each_pair's_order": {"agree": 2, "disagree": 0, "too_close_to_tell": 1}, "mean_difference": 0.133, "mean_absolute_difference_as_percent_of_the_mean_size": 19.7, "mean_absolute_difference_in_changes_between_members_as_percent_of_their_mean_size": 7.1}, "HSE06-D3 against r²SCAN+rVV10": {"on_each_member's_sign": {"agree": 3, "disagree": 0}, "on_each_pair's_order": {"agree": 2, "disagree": 0, "too_close_to_tell": 1}, "mean_difference": 0.03, "mean_absolute_difference_as_percent_of_the_mean_size": 4.4, "mean_absolute_difference_in_changes_between_members_as_percent_of_their_mean_size": 14.3}, "ωB97M-V against r²SCAN+rVV10": {"on_each_member's_sign": {"agree": 3, "disagree": 0}, "on_each_pair's_order": {"agree": 2, "disagree": 0, "too_close_to_tell": 1}, "mean_difference": 0.05, "mean_absolute_difference_as_percent_of_the_mean_size": 7.4, "mean_absolute_difference_in_changes_between_members_as_percent_of_their_mean_size": 0.0}}}]}